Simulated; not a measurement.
{"series": "Paramagnetic pairs with a vacancy of O in wurtzite ZnO, at the charge 0", "what_changes": "its partner (a small v is a vacancy)", "about": "These values are gathered from the members' own records, and the series may have further members that aren't given here. A pair of members is compared in the methods that have both. The methods disagree on it if two put it in opposite orders, each by more than any stated margin, and it's otherwise too close to tell if one is within that margin. Signs are counted likewise. A percentage is null where the mean size is within the margin. Agreement between methods doesn't show that they're right.", "quantities": [{"quantity": "the principal hyperfine coupling of ¹⁷O, for the shell and along the axis where it's largest in HSE06, in MHz", "methods_and_checks": ["These are calculated by DFT in VASP, in HSE06, a dielectric-dependent PBE0, r²SCAN and PBEsol, all at HSE06's static structure, with no spin–orbit coupling. Even in the hybrids, a small isotropic part can be off by tens of per cent or more for that reason, as each record's tests on radicals show. Each cell has one k-point. For the same spin density a coupling goes as 1/S. Against measured couplings, HSE06's median error in size was 7% for nuclei other than transition-metal guests' own, which passed our check, and 39% for those, which missed it: d³ and d⁵ ions were too small, and the d⁷ and d⁸ ions of Co, Ni and Cu too large."], "members": [{"member": "Ag_Zn, S = 1/2", "note": "never the lowest charge", "HSE06": -27.0, "DD-PBE0": -26.8, "r²SCAN": -26.9, "PBEsol": -22.4}, {"member": "Cu_Zn, S = 1/2", "note": "the PAW file's error in its metal's a is large; never the lowest charge", "HSE06": -80.8, "DD-PBE0": -82.1, "r²SCAN": -104.0}, {"member": "Li_Zn, S = 1/2", "note": "never the lowest charge", "HSE06": -36.5, "DD-PBE0": -36.4, "r²SCAN": -35.1, "PBEsol": -32.1}, {"member": "N_O, S = 1/2", "note": "never the lowest charge", "HSE06": -32.9, "DD-PBE0": -32.9, "r²SCAN": -31.6, "PBEsol": -29.0}, {"member": "Na_Zn, S = 1/2", "note": "never the lowest charge", "HSE06": -34.2, "DD-PBE0": -34.2, "r²SCAN": -33.4, "PBEsol": -30.5}]}, {"quantity": "the principal hyperfine coupling of ⁶⁷Zn, for the shell and along the axis where it's largest in HSE06, in MHz", "methods_and_checks": ["These are calculated by DFT in VASP, in HSE06, a dielectric-dependent PBE0, r²SCAN and PBEsol, all at HSE06's static structure, with no spin–orbit coupling. Even in the hybrids, a small isotropic part can be off by tens of per cent or more for that reason, as each record's tests on radicals show. Each cell has one k-point. For the same spin density a coupling goes as 1/S. Against measured couplings, HSE06's median error in size was 7% for nuclei other than transition-metal guests' own, which passed our check, and 39% for those, which missed it: d³ and d⁵ ions were too small, and the d⁷ and d⁸ ions of Co, Ni and Cu too large."], "members": [{"member": "Ag_Zn, S = 1/2", "note": "never the lowest charge", "HSE06": 84.3, "DD-PBE0": 83.2, "r²SCAN": 75.9, "PBEsol": 68.9}, {"member": "Cu_Zn, S = 1/2", "note": "the PAW file's error in its metal's a is large; never the lowest charge", "HSE06": -3.73, "DD-PBE0": -3.72, "r²SCAN": 0.4}, {"member": "Li_Zn, S = 1/2", "note": "never the lowest charge", "HSE06": 134.0, "DD-PBE0": 134.0, "r²SCAN": 131.0, "PBEsol": 118.0}, {"member": "N_O, S = 1/2", "note": "never the lowest charge", "HSE06": 119.0, "DD-PBE0": 118.0, "r²SCAN": 115.0, "PBEsol": 104.0}, {"member": "Na_Zn, S = 1/2", "note": "never the lowest charge", "HSE06": 122.0, "DD-PBE0": 121.0, "r²SCAN": 120.0, "PBEsol": 109.0}]}]}